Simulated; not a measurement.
{"series": "The wires of Cu3Al (space group Pmmn) along [001]", "what_changes": "the diameter, and with it the cross-section's shape and any surplus element", "about": "These values are gathered from the members' own records, and the series may have further members that aren't given here. A pair of members is compared in the methods that have both. The methods disagree on it if two put it in opposite orders, each by more than any stated margin, and it's otherwise too close to tell if one is within that margin. Signs are counted likewise. A percentage is null where the mean size is within the margin. Agreement between methods doesn't show that they're right.", "quantities": [{"quantity": "the ballistic conductance per area along [001], in 1/(fΩ m²)", "methods_and_checks": ["Plane-wave DFT in VASP, for perfect, free-standing cuts through the crystal, relaxed in r²SCAN in their shortest repeat, and scaled to each other method's lattice. Sizes are nominal. The ballistic conductance counts the open channels at 300 K, and isn't a resistivity. It hasn't been checked against measurements."], "members": [{"member": "0.49 nm, of Al2Cu5", "note": "An atom moved by 0.7 Å from the ideal cut, so this has partly rebuilt itself, and may no longer have the named faces or the crystal's packing. It has moments in r²SCAN, unlike the bulk in these runs. r²SCAN tends to overestimate a metal's moments, so they may be too large or spurious. Only r²SCAN's values are of a state with spin, as the other methods' final runs have none, which is part of their spread. In r²SCAN two starts ended in different states of the spins, and this is the lowest that we found.", "r²SCAN": 0.629, "PBEsol": 1.24, "RPBE": 1.13}, {"member": "0.64 nm, of Al3Cu9", "note": "An atom moved by 0.8 Å from the ideal cut, so this has partly rebuilt itself, and may no longer have the named faces or the crystal's packing. In r²SCAN two starts ended in different states of the spins, and this is the lowest that we found.", "r²SCAN": 0.942, "PBEsol": 0.94, "RPBE": 0.915}, {"member": "0.74 nm, of Al4Cu12", "r²SCAN": 0.897, "PBEsol": 0.891, "RPBE": 0.801}, {"member": "0.98 nm, of Al7Cu21", "note": "In RPBE the conductance changes by over half within 0.1 eV of the chemical potential, so a small error in the levels would move it much.", "r²SCAN": 0.506, "PBEsol": 0.538, "RPBE": 0.508}], "agreement": {"margin": 0.03, "all methods": {"on_each_member's_sign": {"agree": 4, "disagree": 0}, "on_each_pair's_order": {"agree": 4, "disagree": 2}}, "PBEsol against r²SCAN": {"on_each_member's_sign": {"agree": 4, "disagree": 0}, "on_each_pair's_order": {"agree": 4, "disagree": 2}, "mean_difference": 0.159, "mean_absolute_difference_as_percent_of_the_mean_size": 21.9, "mean_absolute_difference_in_changes_between_members_as_percent_of_their_mean_size": 119.6}, "RPBE against r²SCAN": {"on_each_member's_sign": {"agree": 4, "disagree": 0}, "on_each_pair's_order": {"agree": 4, "disagree": 2}, "mean_difference": 0.095, "mean_absolute_difference_as_percent_of_the_mean_size": 21.0, "mean_absolute_difference_in_changes_between_members_as_percent_of_their_mean_size": 115.5}}}, {"quantity": "the excess energy over the bulk and any surplus element, for the nominal surface, in J/m²", "methods_and_checks": ["Plane-wave DFT in VASP, for perfect, free-standing cuts through the crystal, relaxed in r²SCAN in their shortest repeat, and scaled to each other method's lattice. Sizes are nominal. The ballistic conductance counts the open channels at 300 K, and isn't a resistivity. It hasn't been checked against measurements."], "members": [{"member": "0.49 nm, of Al2Cu5", "note": "An atom moved by 0.7 Å from the ideal cut, so this has partly rebuilt itself, and may no longer have the named faces or the crystal's packing. It has moments in r²SCAN, unlike the bulk in these runs. r²SCAN tends to overestimate a metal's moments, so they may be too large or spurious. Only r²SCAN's values are of a state with spin, as the other methods' final runs have none, which is part of their spread. In r²SCAN two starts ended in different states of the spins, and this is the lowest that we found.", "r²SCAN": 1.97, "PBEsol": 2.03, "RPBE": 1.48}, {"member": "0.64 nm, of Al3Cu9", "note": "An atom moved by 0.8 Å from the ideal cut, so this has partly rebuilt itself, and may no longer have the named faces or the crystal's packing. In r²SCAN two starts ended in different states of the spins, and this is the lowest that we found.", "r²SCAN": 1.99, "PBEsol": 2.04, "RPBE": 1.49}, {"member": "0.74 nm, of Al4Cu12", "r²SCAN": 1.93, "PBEsol": 1.98, "RPBE": 1.43}, {"member": "0.98 nm, of Al7Cu21", "note": "In RPBE the conductance changes by over half within 0.1 eV of the chemical potential, so a small error in the levels would move it much.", "r²SCAN": 1.87, "PBEsol": 1.93, "RPBE": 1.4}], "agreement": {"margin": 0.03, "all methods": {"on_each_member's_sign": {"agree": 4, "disagree": 0}, "on_each_pair's_order": {"agree": 4, "disagree": 0, "too_close_to_tell": 2}}, "PBEsol against r²SCAN": {"on_each_member's_sign": {"agree": 4, "disagree": 0}, "on_each_pair's_order": {"agree": 5, "disagree": 0, "too_close_to_tell": 1}, "mean_difference": 0.055, "mean_absolute_difference_as_percent_of_the_mean_size": 2.8, "mean_absolute_difference_in_changes_between_members_as_percent_of_their_mean_size": 10.0}, "RPBE against r²SCAN": {"on_each_member's_sign": {"agree": 4, "disagree": 0}, "on_each_pair's_order": {"agree": 4, "disagree": 0, "too_close_to_tell": 2}, "mean_difference": -0.49, "mean_absolute_difference_as_percent_of_the_mean_size": 25.3, "mean_absolute_difference_in_changes_between_members_as_percent_of_their_mean_size": 25.0}}}]}